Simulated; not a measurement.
{"series": "On bare β-Ga₂O₃(010), one Ga atom takes 3 Cl and then one N₂H₄ after another", "what_changes": "their number", "about": "These values are gathered from the members' own records, and the series may have further members that aren't given here. A pair of members is compared in the methods that have both. The methods disagree on it if two put it in opposite orders, each by more than any stated margin, and it's otherwise too close to tell if one is within that margin. Signs are counted likewise. A percentage is null where the mean size is within the margin. Agreement between methods doesn't show that they're right.", "quantities": [{"quantity": "the energy to take up the last ligand, in eV", "methods_and_checks": ["A model of a step in thermal atomic layer etching. Materials and reagents are varied systematically, so this pair needn't be a known or workable etch. Each value is the energy of its equation's right side less the left, so a large positive one is a very unfavourable step. What isn't in square brackets is a gas. Each gas is the one written molecule, though some would condense or form dimers, as those of Al and Ga do strongly. Plane-wave PAW DFT, with no zero-point terms. Learned potentials proposed the structures, r²SCAN+rVV10 converged them, and any other method is a single point on those. RPBE has no dispersion term, so can put a state that dispersion binds, as it does a large adsorbed molecule, far too high. This sort of step hasn't been checked against measurements on surfaces. With two or more ligands on the atom, one search alone can miss a far lower form. "], "members": [{"member": "1", "note": "[Ga with 3 Cl, 3 H] + N₂H₄ → [Ga with 3 Cl and 1 N₂H₄, 3 H]. With 3 Cl, 1 of the surface's own O has changed site. That state's energy includes this, on which the methods can differ much. With 3 Cl, the Ga atom has moved 3.7 Å from its site, and is already partly removed. With 3 Cl and 1 N₂H₄, 1 of the surface's own O has changed site. That state's energy includes this, on which the methods can differ much. With 3 Cl and 1 N₂H₄, the Ga atom has moved 4.1 Å from its site, and is already partly removed. By a learned potential, the surface with 3 Cl and 1 N₂H₄ on its Ga atom and 3 H on its O atoms is metastable by about 0.5 eV. The whole face can rebuild to a lower form.", "r²SCAN+rVV10": -1.68, "HSE06-D3(BJ)": -1.57, "rev-vdW-DF2": -1.52, "RPBE": -0.73, "ωB97M-V": -1.57}, {"member": "2", "note": "[Ga with 3 Cl and 1 N₂H₄, 3 H] + N₂H₄ → [Ga with 3 Cl and 2 N₂H₄, 3 H]. With 3 Cl and 1 N₂H₄, 1 of the surface's own O has changed site. That state's energy includes this, on which the methods can differ much. With 3 Cl and 1 N₂H₄, the Ga atom has moved 4.1 Å from its site, and is already partly removed. With 3 Cl and 2 N₂H₄, 1 of the surface's own O has changed site. That state's energy includes this, on which the methods can differ much. With 3 Cl and 2 N₂H₄, the Ga atom has moved 2.4 Å from its site, and is already partly removed. By a learned potential, the surface with 3 Cl and 1 N₂H₄ on its Ga atom and 3 H on its O atoms is metastable by about 0.5 eV. The whole face can rebuild to a lower form.", "r²SCAN+rVV10": -1.57, "HSE06-D3(BJ)": -1.41, "rev-vdW-DF2": -1.38, "RPBE": -0.18, "ωB97M-V": -1.52}], "agreement": {"margin": 0.03, "all methods but RPBE": {"on_each_member's_sign": {"agree": 2, "disagree": 0}, "on_each_pair's_order": {"agree": 1, "disagree": 0}}, "all methods": {"on_each_member's_sign": {"agree": 2, "disagree": 0}, "on_each_pair's_order": {"agree": 1, "disagree": 0}}, "HSE06-D3(BJ) against r²SCAN+rVV10": {"on_each_member's_sign": {"agree": 2, "disagree": 0}, "on_each_pair's_order": {"agree": 1, "disagree": 0}, "mean_difference": 0.135, "mean_absolute_difference_as_percent_of_the_mean_size": 8.3, "mean_absolute_difference_in_changes_between_members_as_percent_of_their_mean_size": 45.5}, "rev-vdW-DF2 against r²SCAN+rVV10": {"on_each_member's_sign": {"agree": 2, "disagree": 0}, "on_each_pair's_order": {"agree": 1, "disagree": 0}, "mean_difference": 0.175, "mean_absolute_difference_as_percent_of_the_mean_size": 10.8, "mean_absolute_difference_in_changes_between_members_as_percent_of_their_mean_size": 27.3}, "ωB97M-V against r²SCAN+rVV10": {"on_each_member's_sign": {"agree": 2, "disagree": 0}, "on_each_pair's_order": {"agree": 1, "disagree": 0}, "mean_difference": 0.08, "mean_absolute_difference_as_percent_of_the_mean_size": 4.9, "mean_absolute_difference_in_changes_between_members_as_percent_of_their_mean_size": 54.5}, "RPBE against r²SCAN+rVV10": {"on_each_member's_sign": {"agree": 2, "disagree": 0}, "on_each_pair's_order": {"agree": 1, "disagree": 0}, "mean_difference": 1.17, "mean_absolute_difference_as_percent_of_the_mean_size": 72.0, "mean_absolute_difference_in_changes_between_members_as_percent_of_their_mean_size": 400.0}}}, {"quantity": "the energy for the atom to leave with its ligands, in eV", "methods_and_checks": ["A model of a step in thermal atomic layer etching. Materials and reagents are varied systematically, so this pair needn't be a known or workable etch. Each value is the energy of its equation's right side less the left, so a large positive one is a very unfavourable step. What isn't in square brackets is a gas. Each gas is the one written molecule, though some would condense or form dimers, as those of Al and Ga do strongly. Plane-wave PAW DFT, with no zero-point terms. Learned potentials proposed the structures, r²SCAN+rVV10 converged them, and any other method is a single point on those. RPBE has no dispersion term, so can put a state that dispersion binds, as it does a large adsorbed molecule, far too high. This sort of step hasn't been checked against measurements on surfaces. With two or more ligands on the atom, one search alone can miss a far lower form. "], "members": [{"member": "1", "note": "[Ga with 3 Cl and 1 N₂H₄, 3 H] → [vacancy, 3 H] + GaCl₃(N₂H₄). With 3 Cl and 1 N₂H₄, 1 of the surface's own O has changed site. That state's energy includes this, on which the methods can differ much. With 3 Cl and 1 N₂H₄, the Ga atom has moved 4.1 Å from its site, and is already partly removed. Around the vacancy, 1 of the surface's own O has changed site. That state's energy includes this, on which the methods can differ much. By a learned potential, the surface with 3 Cl and 1 N₂H₄ on its Ga atom and 3 H on its O atoms is metastable by about 0.5 eV. The whole face can rebuild to a lower form.", "r²SCAN+rVV10": 3.92, "HSE06-D3(BJ)": 3.9, "rev-vdW-DF2": 3.3, "RPBE": 1.4, "ωB97M-V": 3.79}, {"member": "2", "note": "[Ga with 3 Cl and 2 N₂H₄, 3 H] → [vacancy, 3 H] + GaCl₃(N₂H₄)₂. With 3 Cl and 2 N₂H₄, 1 of the surface's own O has changed site. That state's energy includes this, on which the methods can differ much. With 3 Cl and 2 N₂H₄, the Ga atom has moved 2.4 Å from its site, and is already partly removed. Around the vacancy, 1 of the surface's own O has changed site. That state's energy includes this, on which the methods can differ much. By a learned potential, the surface with 3 Cl and 2 N₂H₄ on its Ga atom and 3 H on its O atoms is metastable by about 0.5 eV. The whole face can rebuild to a lower form.", "r²SCAN+rVV10": 4.5, "HSE06-D3(BJ)": 4.45, "rev-vdW-DF2": 3.83, "RPBE": 1.12, "ωB97M-V": 4.43}], "agreement": {"margin": 0.03, "all methods but RPBE": {"on_each_member's_sign": {"agree": 2, "disagree": 0}, "on_each_pair's_order": {"agree": 1, "disagree": 0}}, "all methods": {"on_each_member's_sign": {"agree": 2, "disagree": 0}, "on_each_pair's_order": {"agree": 0, "disagree": 1}}, "HSE06-D3(BJ) against r²SCAN+rVV10": {"on_each_member's_sign": {"agree": 2, "disagree": 0}, "on_each_pair's_order": {"agree": 1, "disagree": 0}, "mean_difference": -0.035, "mean_absolute_difference_as_percent_of_the_mean_size": 0.8, "mean_absolute_difference_in_changes_between_members_as_percent_of_their_mean_size": 5.2}, "rev-vdW-DF2 against r²SCAN+rVV10": {"on_each_member's_sign": {"agree": 2, "disagree": 0}, "on_each_pair's_order": {"agree": 1, "disagree": 0}, "mean_difference": -0.645, "mean_absolute_difference_as_percent_of_the_mean_size": 15.3, "mean_absolute_difference_in_changes_between_members_as_percent_of_their_mean_size": 8.6}, "ωB97M-V against r²SCAN+rVV10": {"on_each_member's_sign": {"agree": 2, "disagree": 0}, "on_each_pair's_order": {"agree": 1, "disagree": 0}, "mean_difference": -0.1, "mean_absolute_difference_as_percent_of_the_mean_size": 2.4, "mean_absolute_difference_in_changes_between_members_as_percent_of_their_mean_size": 10.3}, "RPBE against r²SCAN+rVV10": {"on_each_member's_sign": {"agree": 2, "disagree": 0}, "on_each_pair's_order": {"agree": 0, "disagree": 1}, "mean_difference": -2.95, "mean_absolute_difference_as_percent_of_the_mean_size": 70.1, "mean_absolute_difference_in_changes_between_members_as_percent_of_their_mean_size": 148.3}}}, {"quantity": "the energy of the whole removal from this site, in eV", "methods_and_checks": ["A model of a step in thermal atomic layer etching. Materials and reagents are varied systematically, so this pair needn't be a known or workable etch. Each value is the energy of its equation's right side less the left, so a large positive one is a very unfavourable step. What isn't in square brackets is a gas. Each gas is the one written molecule, though some would condense or form dimers, as those of Al and Ga do strongly. Plane-wave PAW DFT, with no zero-point terms. Learned potentials proposed the structures, r²SCAN+rVV10 converged them, and any other method is a single point on those. RPBE has no dispersion term, so can put a state that dispersion binds, as it does a large adsorbed molecule, far too high. This sort of step hasn't been checked against measurements on surfaces. With two or more ligands on the atom, one search alone can miss a far lower form. "], "members": [{"member": "1", "note": "[surface] + 3 HCl + N₂H₄ → [vacancy, 3 H] + GaCl₃(N₂H₄). Around the vacancy, 1 of the surface's own O has changed site. That state's energy includes this, on which the methods can differ much. The whole face can rebuild to a lower form.", "r²SCAN+rVV10": -5.5, "HSE06-D3(BJ)": -5.46, "rev-vdW-DF2": -5.1, "RPBE": -4.99, "ωB97M-V": -5.37}, {"member": "2", "note": "[surface] + 3 HCl + 2 N₂H₄ → [vacancy, 3 H] + GaCl₃(N₂H₄)₂. Around the vacancy, 1 of the surface's own O has changed site. That state's energy includes this, on which the methods can differ much. The whole face can rebuild to a lower form.", "r²SCAN+rVV10": -6.48, "HSE06-D3(BJ)": -6.31, "rev-vdW-DF2": -5.94, "RPBE": -5.45, "ωB97M-V": -6.25}], "agreement": {"margin": 0.03, "all methods but RPBE": {"on_each_member's_sign": {"agree": 2, "disagree": 0}, "on_each_pair's_order": {"agree": 1, "disagree": 0}}, "all methods": {"on_each_member's_sign": {"agree": 2, "disagree": 0}, "on_each_pair's_order": {"agree": 1, "disagree": 0}}, "HSE06-D3(BJ) against r²SCAN+rVV10": {"on_each_member's_sign": {"agree": 2, "disagree": 0}, "on_each_pair's_order": {"agree": 1, "disagree": 0}, "mean_difference": 0.105, "mean_absolute_difference_as_percent_of_the_mean_size": 1.8, "mean_absolute_difference_in_changes_between_members_as_percent_of_their_mean_size": 13.3}, "rev-vdW-DF2 against r²SCAN+rVV10": {"on_each_member's_sign": {"agree": 2, "disagree": 0}, "on_each_pair's_order": {"agree": 1, "disagree": 0}, "mean_difference": 0.47, "mean_absolute_difference_as_percent_of_the_mean_size": 7.8, "mean_absolute_difference_in_changes_between_members_as_percent_of_their_mean_size": 14.3}, "ωB97M-V against r²SCAN+rVV10": {"on_each_member's_sign": {"agree": 2, "disagree": 0}, "on_each_pair's_order": {"agree": 1, "disagree": 0}, "mean_difference": 0.18, "mean_absolute_difference_as_percent_of_the_mean_size": 3.0, "mean_absolute_difference_in_changes_between_members_as_percent_of_their_mean_size": 10.2}, "RPBE against r²SCAN+rVV10": {"on_each_member's_sign": {"agree": 2, "disagree": 0}, "on_each_pair's_order": {"agree": 1, "disagree": 0}, "mean_difference": 0.77, "mean_absolute_difference_as_percent_of_the_mean_size": 12.9, "mean_absolute_difference_in_changes_between_members_as_percent_of_their_mean_size": 53.1}}}, {"quantity": "the energy of the whole removal from the bulk crystal, in eV", "methods_and_checks": ["A model of a step in thermal atomic layer etching. Materials and reagents are varied systematically, so this pair needn't be a known or workable etch. Each value is the energy of its equation's right side less the left, so a large positive one is a very unfavourable step. What isn't in square brackets is a gas. Each gas is the one written molecule, though some would condense or form dimers, as those of Al and Ga do strongly. Plane-wave PAW DFT, with no zero-point terms. Learned potentials proposed the structures, r²SCAN+rVV10 converged them, and any other method is a single point on those. RPBE has no dispersion term, so can put a state that dispersion binds, as it does a large adsorbed molecule, far too high. This sort of step hasn't been checked against measurements on surfaces. With two or more ligands on the atom, one search alone can miss a far lower form. "], "members": [{"member": "1", "note": "[Ga's share of the crystal] + 3 HCl + N₂H₄ → GaCl₃(N₂H₄) + 1.5 H₂O.", "r²SCAN+rVV10": -1.52, "HSE06-D3(BJ)": -1.58, "rev-vdW-DF2": -1.57, "RPBE": -2.07, "ωB97M-V": -1.43}, {"member": "2", "note": "[Ga's share of the crystal] + 3 HCl + 2 N₂H₄ → GaCl₃(N₂H₄)₂ + 1.5 H₂O.", "r²SCAN+rVV10": -2.5, "HSE06-D3(BJ)": -2.44, "rev-vdW-DF2": -2.42, "RPBE": -2.53, "ωB97M-V": -2.31}], "agreement": {"margin": 0.03, "all methods but RPBE": {"on_each_member's_sign": {"agree": 2, "disagree": 0}, "on_each_pair's_order": {"agree": 1, "disagree": 0}}, "all methods": {"on_each_member's_sign": {"agree": 2, "disagree": 0}, "on_each_pair's_order": {"agree": 1, "disagree": 0}}, "HSE06-D3(BJ) against r²SCAN+rVV10": {"on_each_member's_sign": {"agree": 2, "disagree": 0}, "on_each_pair's_order": {"agree": 1, "disagree": 0}, "mean_difference": 0.0, "mean_absolute_difference_as_percent_of_the_mean_size": 3.0, "mean_absolute_difference_in_changes_between_members_as_percent_of_their_mean_size": 12.2}, "rev-vdW-DF2 against r²SCAN+rVV10": {"on_each_member's_sign": {"agree": 2, "disagree": 0}, "on_each_pair's_order": {"agree": 1, "disagree": 0}, "mean_difference": 0.015, "mean_absolute_difference_as_percent_of_the_mean_size": 3.2, "mean_absolute_difference_in_changes_between_members_as_percent_of_their_mean_size": 13.3}, "ωB97M-V against r²SCAN+rVV10": {"on_each_member's_sign": {"agree": 2, "disagree": 0}, "on_each_pair's_order": {"agree": 1, "disagree": 0}, "mean_difference": 0.14, "mean_absolute_difference_as_percent_of_the_mean_size": 7.0, "mean_absolute_difference_in_changes_between_members_as_percent_of_their_mean_size": 10.2}, "RPBE against r²SCAN+rVV10": {"on_each_member's_sign": {"agree": 2, "disagree": 0}, "on_each_pair's_order": {"agree": 1, "disagree": 0}, "mean_difference": -0.29, "mean_absolute_difference_as_percent_of_the_mean_size": 14.4, "mean_absolute_difference_in_changes_between_members_as_percent_of_their_mean_size": 53.1}}}]}